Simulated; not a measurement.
{"formula": "Ba4PAt3", "space_group": "Cmmm", "property": "relaxed structure and formation energy", "method": {"name": "r²SCAN+rVV10", "program": "our DFT code", "known_error": "On compounds with a large volume per atom in our tests, it missed measured formation enthalpies by 0.06 eV per atom and volumes by 1.7% on average."}, "notes": ["A learned potential took the relaxation's first steps, and DFT finished it. No distortion of lower symmetry was looked for, except any that an order of spins or orbitals brings, so the crystal may be unstable against one.", "The values with spin–orbit coupling rest on a further run, with no atom moved. All the others leave it out. In our tests on six compounds, our DFT code and VASP differed by 0.01 eV per atom on average in the coupling's effect on the formation energy.", "The hull is built from a list of measured and predicted phases of these elements, in the same method. Most of those were relaxed by a learned potential and then loosely by DFT, which in a few left the potential's cell as it was.", "The states at the Fermi level are averaged over about 0.1 eV.", "A label such as Ba1 counts that element's sites, in the structure's order.", "Our list of phases has no other structure of this formula, so none was compared.", "Nearly all the compounds of At from which the hull is built are copies of like elements' compounds, so a missing competing phase is likelier than usual.", "Spin–orbit coupling, left out unless a result names it, is strong in At. In our r²SCAN tests it raised four astatides' formation energies by 0.2 eV per At atom, lowered KAtF₄'s by as much, and narrowed the astatides' gaps by up to 0.9 eV.", "Astatine has no stable isotope, so this crystal is radioactive."], "values": {"formation_energy_eV_per_atom": -1.482, "energy_above_hull_meV_per_atom": 12, "band_gap_eV": 0.0, "states_at_fermi_level_per_eV_per_atom": 0.49, "unenhanced_sommerfeld_coefficient_mJ_per_K2_per_mol_of_atoms": 1.16, "density_g_per_cm3": 5.85, "volume_Å3_per_atom": 42.95, "magnetic_order": "none", "formation_energy_with_spin_orbit_eV_per_atom": -1.397, "band_gap_with_spin_orbit_eV": 0.0, "states_at_fermi_level_with_spin_orbit_per_eV_per_atom": 0.49, "dimensions_of_bonding": 3, "is_polar": false, "nearest_neighbours_Å": {"Ba–P": 3.15, "Ba–At": 3.52}, "neighbours": {"Ba1": "2 P at 3.20 Å (98° apart) and 4 At (2 at 3.53 and 2 at 3.83 Å) [BaP₂At₄ octahedron, angles 78 to 98°]", "Ba2": "1 P at 3.15 Å and 5 At (4 at 3.52 and 1 at 3.86 Å) [BaPAt₅ octahedron, angles 84 to 96°]", "P": "6 Ba (2 at 3.15 and 4 at 3.20 Å)", "At1": "6 Ba (4 at 3.83 and 2 at 3.86 Å)", "At2": "6 Ba (4 at 3.52 and 2 at 3.53 Å)"}, "lowest_mixture_of_other_formulas": [{"formula": "Ba3PAt2", "space_group": "C2/m", "share_of_atoms": 0.75, "formation_energy_eV_per_atom": -1.537, "structure_is_by_analogy": true}, {"formula": "BaAt2", "space_group": "Pnma", "share_of_atoms": 0.188, "formation_energy_eV_per_atom": -1.819, "structure_is_by_analogy": true}, {"formula": "Ba", "share_of_atoms": 0.062}], "energy_above_that_mixture_meV_per_atom": 12}, "structure": {"cell": {"a": 10.144, "b": 14.025, "c": 4.831}, "sites": [["Ba", "4g", 0.2934, 0, 0], ["Ba", "4j", 0, 0.2753, 0.5], ["P", "2c", 0.5, 0, 0.5], ["At", "2d", 0, 0, 0.5], ["At", "4e", 0.25, 0.25, 0]], "relaxed_in": "r²SCAN+rVV10", "before_relaxation": {"source": "a guess, made by putting other elements into another crystal's structure, with its cell estimated from like compounds, by learned potentials and a fit to DFT's volumes", "space_group": "Cmmm", "cell": {"a": 10.482, "b": 14.206, "c": 4.806}, "sites": [["Ba", "4g", 0.2989, 0, 0], ["Ba", "4j", 0, 0.279, 0.5], ["P", "2c", 0.5, 0, 0.5], ["At", "2d", 0, 0, 0.5], ["At", "4e", 0.25, 0.25, 0]]}}, "notes_on_the_results": {"notes": ["The formation energy is relative to bcc Ba, black P (measured enthalpies usually start from red P or else from white P, which lies higher) and solid At₂ (a calculated form, as the solid has never been made).", "The relaxed crystal is itself among the listed phases, one built by analogy with a form of Ba₄PI₃.", "No lower state came from starting with parallel or opposed spins."]}, "run_times": {"relaxation_and_ground_state": ["The learned potential PET-MAD, first guess at the structure, which DFT may not use (8 atoms): 15 s on 4 vCPUs (AMD EPYC).", "Our DFT code, r²SCAN+rVV10 single point, 5 runs (8 atoms): from 35 s (96 k-points, light settings) to 2.6 min (96 k-points, spin-polarised, light settings) on 4 vCPUs (Intel Xeon), summing to 8.2 min.", "Our DFT code, r²SCAN+rVV10 single point, 4 runs (spin-polarised, light settings): from 62 s to 91 s (both of those: 16 atoms, 48 k-points) on 16 vCPUs (Intel Xeon), summing to 5.2 min.", "Our DFT code, r²SCAN+rVV10 relaxation, 2 runs (8 atoms): 2.6 min (250 k-points, 10 steps) and 4.0 min (120 k-points, 22 steps) on 16 vCPUs (Intel Xeon).", "Our DFT code, r²SCAN+rVV10 single point with band energies (8 atoms, 120 k-points, bands at 124 k-points): 16 s on 16 vCPUs (AMD EPYC).", "Our DFT code, r²SCAN+rVV10 single point with density of states (8 atoms, 54 k-points, 432-point k-mesh for the density of states): 10 s on 16 vCPUs (AMD EPYC).", "Our DFT code, r²SCAN+rVV10+SOC single point with density of states (8 atoms, 54 k-points, 432-point k-mesh for the density of states): 2.5 min on 16 vCPUs (Intel Xeon).", "Together these used 4.5 vCPU-hours."]}}